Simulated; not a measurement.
{"formula": "W2Mo5", "space_group": "C2/m", "property": "orbital make-up of the electronic states", "method": {"name": "r²SCAN, with Löwdin's projections of the states", "program": "our DFT code", "known_error": "In our tests on 61 crystals, our DFT code and VASP agreed within 0.05 eV on a centre and 1 point on a share nine times in ten, but another choice of orbitals often changes a share by 10 to 60% of itself, and typically moves a centre by 0.1 eV, or by 0.3 for an early metal's d and 0.7 for a metal's p."}, "notes": ["Our DFT code projects the states on free atoms' orbitals, made orthogonal by Löwdin's method, and our own script averages over energy, so counts and shares are approximate.", "A shell's centre is the mean energy of the middle 80% of its filled states, over all its element's atoms, and its marks are the means around their 10% and 90% points. Its count includes its share of the bonds, so a formally empty shell has one too.", "Energies are from the Fermi level, and states are counted down to −17 eV. A shell may have gaps between its marks, so its centre is a mean and needn't be a level. Weight in a distant band can pull a mark far out, and the centre too.", "Densities of states are of both spins, and are converged to about 5%, except beside narrow peaks and in dips. Those at the Fermi level are averaged over about 0.1 eV, so beside a steep edge they take in its tail.", "The rest of the states lies in shells that aren't named, such as most elements' outer s, or in no orbital, as between the atoms. Most metals' empty p shells aren't projected on, so their neighbours' counts and shares take in part of that weight.", "These states are calculated without spin–orbit coupling, which would split W 5d."], "values": {"filled_shells": {"W 5d": {"electrons_per_atom": 4.8, "centre_eV": -3.11, "lower_mark_eV": -5.0, "upper_mark_eV": -1.2}, "Mo 4d": {"electrons_per_atom": 5.2, "centre_eV": -3.04, "lower_mark_eV": -5.0, "upper_mark_eV": -1.2}}, "states_at_the_fermi_level_per_eV_per_atom": 0.51, "mean_states_per_eV_per_atom_in_ranges_from_the_fermi_level": {"−1.5 to 0 eV": 0.53, "−0.3 to 0 eV": 0.46, "0 to 0.3 eV": 0.58, "0 to 1.5 eV": 0.86}, "shares_at_the_fermi_level_percent": {"Mo 4d": 66, "W 5d": 21, "the rest": 13}, "states_at_the_fermi_level_per_eV_per_atom_of_its_element": {"W 5d": 0.37, "Mo 4d": 0.48}}, "structure": {"cell": {"a": 9.981, "b": 3.156, "c": 7.057, "beta": 98.18}, "sites": [["W", "4i", 0.4284, 0, 0.2858], ["Mo", "2a", 0, 0, 0], ["Mo", "4i", 0.1427, 0, 0.4281], ["Mo", "4i", 0.2858, 0, 0.8572]], "relaxed_in": "r²SCAN", "starting_structure": "a guess, made by putting other elements into another crystal's structure, and relaxing or resizing it with learned potentials"}, "ground_state": {"method": "r²SCAN", "program": "our DFT code", "energy_above_hull_meV_per_atom": 3, "magnetic_order": "none"}, "notes_on_the_results": {"notes": ["Within 1.5 eV of the Fermi level the density of states, per eV and atom and averaged over about 0.1 eV, is highest (1.19) at the upper end of that range. Within 1.5 eV of the Fermi level it is lowest (0.42) at −0.30 eV."]}, "run_times": {"this_property": ["Our DFT code, r²SCAN single point with density of states (7 atoms, 720 k-points, 4,840-point k-mesh for the density of states): 42 s on 16 vCPUs (AMD EPYC)."]}}